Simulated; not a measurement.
{"material": "R-3m YOF(0001) on P4/nmm SmSF(001)", "family": "junctions of semiconductors and insulators", "design": {"substrate": "SmSF", "film": "YOF", "fit": 1}, "method": "One abrupt interface between two stoichiometric slabs in vacuum, at 0 K, with the film strained to the substrate. Indices are on the axes of each space group's standard setting. Each crystal was relaxed beforehand in r²SCAN+rVV10 in VASP. The learned potential PET-MAD ranked its faces and endings, and with D3 chose the arrangement, and but for magnetic metals and some other magnets set the film's thinning and inner displacements and each slab's far face, which DFT holds as they are. r²SCAN+rVV10 in our DFT code (PAW, 480 eV, dipole correction) relaxed up to 6 Å on each side of the interface, and the same atoms of each slab alone, for up to three pairs of endings. The values are those of the pair with the highest work of separation less the cost of its two cuts, which is the potential's less what the bare slabs gain in DFT. Band edges are those of the unstrained bulk crystals in HSE06, plus any spin–orbit shift from r²SCAN in VASP, lined up by the atoms' potentials in each slab's middle, and followed to the interface along any field there.", "check_against_measurements": {"summary": "The valence offsets were compared with published measurements on 103 pairs, whatever face was measured, and the conduction offsets on 40, many of them derived from measured gaps. They were 0.91 and 0.93 eV off (root mean square). Half of the valence offsets were within 0.38 eV, but 19 missed by over 1 eV, and the worst by 3.9 eV. Sorted afterwards, those with a face that is said to be made neutral by a partly filled plane, or with a warning of a field, did no better than predicting no change, and those with a gap of over 6 eV were about 1.2 eV off. The work and the dipole are unchecked. About a fifth of the library was added after this comparison: most of its magnets, ordered alloys and semimetals, every crystal of over 24 atoms, and those with Pr, Nd or a noble gas.", "properties": {"valence offset": {"bar": "missed, with a mean error in a change of 0.92 eV, against a bar of 0.35 and 1.76 for predicting no change", "least_change_taken_as_resolved": "0.95 eV"}, "conduction offset": {"bar": "missed, with a mean error in a change of 0.70 eV, against a bar of 0.35 and 1.42 for predicting no change", "least_change_taken_as_resolved": "0.95 eV"}}}, "known_limit": "Where our DFT code holds a lanthanide's 4f shell in the core, it uses pslibrary's PAW files with an added f projector. That projector was set by agreement with VASP, so a repeat in VASP isn't wholly independent. Our DFT code often warns that a k-mesh, which is shifted off Γ, lacks the crystal's symmetry. For 107 bulk crystals with that warning, the HSE06 gaps were within 0.1 eV of VASP's. Its effect on the slabs is untested.", "warnings": ["The 4f electrons of Sm are held in the core, as for a trivalent atom, by pslibrary's PAW files with an added f projector that was set by agreement with VASP.", "Nothing tests how far the two crystals would react in time, or whether this interface could be grown. Other faces, endings or oxygen contents can give very different values."], "caution": "Some of these results are doubtful; see the notes after them.", "substrate": {"formula": "SmSF", "space_group": "P4/nmm", "lattice_lengths_A": [3.866, 3.866, 6.854], "face": "(001)", "cells_in_the_ending": 1, "outer_planes_before_relaxing": "S, Sm at 0.9 Å, F₂ at 2.4 Å", "on_the_relaxed_bare_face": "each element's outermost atom lies at a depth of 0.0 Å for S, 0.9 Å for Sm and 2.5 Å for F", "hse06_gap_eV": 2.04, "r2scan_rvv10_gap_without_spin_orbit_coupling_eV": 1.6, "spin_orbit_coupling_included": true, "bare_ionisation_energy_eV": 7.13, "bare_electron_affinity_eV": 5.09}, "film": {"formula": "YOF", "space_group": "R-3m", "lattice_lengths_A": [3.786, 3.786, 18.832], "face": "(0001)", "cells_in_the_ending": 1, "outer_planes_before_relaxing": "F, Y at 1.0 Å, O at 1.6 Å", "on_the_relaxed_bare_face": "each element's outermost atom lies at a depth of 0.0 Å for F, 1.1 Å for Y and 1.6 Å for O", "note": "The lattice lengths are the unstrained crystal's, and the bare levels the strained film's.", "hse06_gap_eV": 6.66, "r2scan_rvv10_gap_without_spin_orbit_coupling_eV": 5.47, "spin_orbit_coupling_included": true, "bare_ionisation_energy_eV": 7.53, "bare_electron_affinity_eV": 0.87}, "fit": "6 cells of YOF(0001) on 5 of SmSF(001), with [1-210] along [100], in 74.7 Å² and 198 atoms; the film is strained by +2.1% and −1.7% in the plane and +0.0% along its normal", "values": {"valence_offset_eV": -1.82, "conduction_offset_eV": 2.81, "work_of_separation_J_per_m2": 0.49, "shortest_distance_across_A": 2.19, "interface_dipole_eV": -1.41, "alignment": "straddling (type I), with the lower conduction edge in SmSF and the higher valence edge in SmSF"}, "standard_errors": {}, "definitions": {"valence_offset_eV": "The film's valence edge less the substrate's.", "conduction_offset_eV": "The film's conduction edge less the substrate's.", "work_of_separation_J_per_m2": "The energy to part the interface into two relaxed slabs, with the film still strained.", "shortest_distance_across_A": "The shortest distance between an atom of the substrate and one of the film.", "interface_dipole_eV": "How far joining raises the film's levels against the substrate's, from where a common vacuum level puts them."}, "search": ["the learned potential PET-MAD, with D3's dispersion, relaxed 32 placings, and has a work of separation of 0.65 J/m² for this one", "SmSF ends, before relaxing and in one cell of its face, in S, Sm at 0.9 Å, F₂ at 2.4 Å", "YOF ends, before relaxing and in one cell of its face, in F, Y at 1.0 Å, O at 1.6 Å", "the potential has no spin, and was given Y in place of Sm"], "other_endings": [], "bonding": "shortest distance across 2.19 Å (F–Sm, the film's atom first); contacts within 1.17 times their covalent radii and 0.7 Å of both atoms' shortest: F–Sm 5.4 per nm² at 2.19–2.76 Å, Y–S 4.0 per nm² at 3.03–3.10 Å", "structure": {"cell_A": [[3.866, 0.0, 0.0], [0.0, 19.331, 0.0], [0.0, 0.0, 51.2]], "symbols": "S Sm F F Sm S S Sm F F Sm S S Sm F F Sm S S Sm F F Sm S S Sm F F Sm S S Sm F F Sm S S Sm F F Sm S S Sm F F Sm S S Sm F F Sm S S Sm F F Sm S S Sm F F Sm S S Sm F F Sm S S Sm F F Sm S S Sm F F Sm S S Sm F F Sm S F Y O O Y F F Y O O Y F F Y O O Y F F Y O O Y F F Y O O Y F F Y O O Y F F Y O O Y F F Y O O Y F F Y O O Y F F Y O O Y F F Y O O Y F F Y O O Y F F Y O O Y F F Y O O Y F F Y O O Y F F Y O O Y F F Y O O Y F F Y O O Y F", "substrate_atoms": 90, "positions_from_the_learned_potential_A": [[1.94, 0.0, 6.67], [0.01, 1.93, 7.6], [0.01, 19.33, 9.1], [1.94, 1.93, 9.1], [1.93, 0.0, 10.63], [0.0, 1.93, 11.43], [1.93, 0.0, 13.45], [0.0, 1.93, 14.31], [0.0, 0.0, 15.87], [1.93, 1.93, 15.87], [1.93, 0.0, 17.43], [0.0, 1.93, 18.28], [1.93, 0.0, 20.3], [3.84, 1.97, 21.1], [3.86, 0.01, 22.53], [1.86, 1.95, 22.57], [1.93, 0.01, 23.97], [3.71, 1.9, 24.89], [1.94, 3.87, 6.67], [0.01, 5.8, 7.6], [0.01, 3.87, 9.1], [1.94, 5.8, 9.1], [1.93, 3.87, 10.63], [0.0, 5.8, 11.43], [1.93, 3.87, 13.45], [0.0, 5.8, 14.31], [0.0, 3.87, 15.87], [1.93, 5.8, 15.87], [1.93, 3.87, 17.43], [0.0, 5.8, 18.28], [1.93, 3.87, 20.3], [3.86, 5.81, 21.14], [3.84, 3.92, 22.64], [1.91, 5.81, 22.66], [1.88, 3.89, 24.24], [3.83, 5.83, 25.05], [1.94, 7.73, 6.67], [0.01, 9.66, 7.6], [0.01, 7.73, 9.1], [1.94, 9.67, 9.1], [1.93, 7.73, 10.63], [0.0, 9.67, 11.43], [1.93, 7.73, 13.45], [0.0, 9.67, 14.31], [0.0, 7.73, 15.87], [1.93, 9.67, 15.87], [1.93, 7.73, 17.43], [0.0, 9.67, 18.28], [1.93, 7.73, 20.3], [3.86, 9.66, 21.15], [3.86, 7.73, 22.64], [1.92, 9.66, 22.67], [1.87, 7.72, 24.21], [3.82, 9.61, 25.07], [1.94, 11.6, 6.67], [0.01, 13.53, 7.6], [0.01, 11.6, 9.1], [1.94, 13.53, 9.1], [1.93, 11.6, 10.63], [0.0, 13.53, 11.43], [1.93, 11.6, 13.45], [0.0, 13.53, 14.31], [0.0, 11.6, 15.87], [1.93, 13.53, 15.87], [1.93, 11.6, 17.43], [0.0, 13.53, 18.28], [1.93, 11.6, 20.3], [0.02, 13.5, 21.14], [0.02, 11.57, 22.66], [1.99, 13.51, 22.69], [2.02, 11.56, 24.28], [0.11, 13.38, 25.14], [1.94, 15.47, 6.67], [0.01, 17.39, 7.6], [0.01, 15.46, 9.1], [1.94, 17.4, 9.1], [1.93, 15.46, 10.63], [0.0, 17.4, 11.43], [1.93, 15.46, 13.45], [0.0, 17.4, 14.31], [0.0, 15.46, 15.87], [1.93, 17.4, 15.87], [1.93, 15.46, 17.43], [0.0, 17.4, 18.28], [1.93, 15.46, 20.3], [0.01, 17.39, 21.08], [0.03, 15.4, 22.68], [1.98, 17.38, 22.56], [1.96, 15.48, 24.15], [0.1, 17.51, 24.9], [2.68, 15.69, 44.53], [0.75, 14.59, 43.47], [0.75, 16.76, 42.9], [0.75, 14.57, 41.21], [2.68, 13.52, 40.65], [2.68, 15.65, 39.59], [2.68, 13.48, 38.24], [2.68, 15.63, 37.19], [0.75, 14.58, 36.64], [2.68, 15.63, 34.92], [0.75, 14.57, 34.37], [0.75, 16.73, 33.32], [0.73, 14.43, 31.94], [2.63, 13.42, 30.87], [2.67, 15.57, 30.45], [2.6, 13.48, 28.49], [2.68, 15.73, 28.21], [1.85, 15.36, 26.24], [0.75, 12.47, 44.53], [2.68, 11.37, 43.47], [2.68, 13.54, 42.9], [2.68, 11.35, 41.21], [0.75, 10.29, 40.65], [0.75, 12.43, 39.59], [0.75, 10.26, 38.24], [0.75, 12.41, 37.19], [2.68, 11.36, 36.64], [0.75, 12.41, 34.92], [2.68, 11.35, 34.37], [2.68, 13.5, 33.32], [2.65, 11.28, 31.87], [0.72, 10.21, 30.82], [0.69, 12.37, 30.21], [0.68, 10.19, 28.44], [0.66, 12.4, 27.95], [2.3, 11.39, 26.69], [2.68, 9.25, 44.53], [0.75, 8.14, 43.47], [0.75, 10.32, 42.9], [0.75, 8.12, 41.21], [2.68, 7.07, 40.65], [2.68, 9.21, 39.59], [2.68, 7.04, 38.24], [2.68, 9.19, 37.19], [0.75, 8.14, 36.64], [2.68, 9.18, 34.92], [0.75, 8.13, 34.37], [0.75, 10.28, 33.32], [0.75, 8.14, 31.88], [2.8, 7.02, 30.82], [2.65, 9.18, 30.18], [2.91, 6.96, 28.46], [2.64, 9.2, 27.9], [1.57, 7.78, 26.47], [0.75, 6.03, 44.53], [2.68, 4.92, 43.47], [2.68, 7.1, 42.9], [2.68, 4.9, 41.21], [0.75, 3.85, 40.65], [0.75, 5.99, 39.59], [0.75, 3.82, 38.24], [0.75, 5.97, 37.19], [2.68, 4.91, 36.64], [0.75, 5.96, 34.92], [2.68, 4.91, 34.37], [2.68, 7.06, 33.32], [2.74, 4.93, 31.9], [0.76, 3.84, 30.88], [0.89, 6.03, 30.25], [0.68, 3.86, 28.62], [0.94, 5.91, 27.93], [2.06, 4.11, 26.46], [2.68, 2.81, 44.53], [0.75, 1.7, 43.47], [0.75, 3.87, 42.9], [0.75, 1.68, 41.21], [2.68, 0.63, 40.65], [2.68, 2.76, 39.59], [2.68, 0.6, 38.24], [2.68, 2.75, 37.19], [0.75, 1.69, 36.64], [2.68, 2.74, 34.92], [0.75, 1.69, 34.37], [0.75, 3.84, 33.32], [0.74, 1.67, 31.93], [2.68, 0.58, 30.98], [2.67, 2.77, 30.36], [2.7, 0.53, 28.8], [2.71, 2.61, 28.12], [0.83, 1.54, 27.39], [0.75, 18.92, 44.53], [2.68, 17.81, 43.47], [2.68, 0.65, 42.9], [2.68, 17.79, 41.21], [0.75, 16.74, 40.65], [0.75, 18.87, 39.59], [0.75, 16.7, 38.24], [0.75, 18.85, 37.19], [2.68, 17.8, 36.64], [0.75, 18.85, 34.92], [2.68, 17.8, 34.37], [2.68, 0.62, 33.32], [2.68, 17.73, 31.99], [0.74, 16.64, 31.02], [0.75, 18.79, 30.45], [0.73, 16.56, 28.75], [0.73, 18.79, 28.24], [2.61, 17.82, 27.35]], "relaxed_positions_A": [[1.94, 0.0, 6.67], [0.01, 1.93, 7.6], [0.01, 19.33, 9.1], [1.94, 1.93, 9.1], [1.93, 0.0, 10.63], [0.0, 1.93, 11.43], [1.93, 0.0, 13.45], [0.0, 1.93, 14.31], [0.0, 0.0, 15.87], [1.93, 1.93, 15.87], [1.93, 0.0, 17.43], [0.0, 1.93, 18.28], [1.93, 0.0, 20.3], [3.85, 1.96, 21.15], [3.86, 0.01, 22.61], [1.88, 1.97, 22.65], [1.93, 0.01, 24.09], [3.73, 1.9, 25.06], [1.94, 3.87, 6.67], [0.01, 5.8, 7.6], [0.01, 3.87, 9.1], [1.94, 5.8, 9.1], [1.93, 3.87, 10.63], [0.0, 5.8, 11.43], [1.93, 3.87, 13.45], [0.0, 5.8, 14.31], [0.0, 3.87, 15.87], [1.93, 5.8, 15.87], [1.93, 3.87, 17.43], [0.0, 5.8, 18.28], [1.93, 3.87, 20.3], [3.86, 5.8, 21.18], [3.84, 3.92, 22.73], [1.91, 5.81, 22.75], [1.89, 3.89, 24.33], [3.83, 5.84, 25.22], [1.94, 7.73, 6.67], [0.01, 9.66, 7.6], [0.01, 7.73, 9.1], [1.94, 9.67, 9.1], [1.93, 7.73, 10.63], [0.0, 9.67, 11.43], [1.93, 7.73, 13.45], [0.0, 9.67, 14.31], [0.0, 7.73, 15.87], [1.93, 9.67, 15.87], [1.93, 7.73, 17.43], [0.0, 9.67, 18.28], [1.93, 7.73, 20.3], [3.86, 9.66, 21.18], [3.85, 7.74, 22.73], [1.92, 9.66, 22.74], [1.88, 7.73, 24.31], [3.83, 9.65, 25.22], [1.94, 11.6, 6.67], [0.01, 13.53, 7.6], [0.01, 11.6, 9.1], [1.94, 13.53, 9.1], [1.93, 11.6, 10.63], [0.0, 13.53, 11.43], [1.93, 11.6, 13.45], [0.0, 13.53, 14.31], [0.0, 11.6, 15.87], [1.93, 13.53, 15.87], [1.93, 11.6, 17.43], [0.0, 13.53, 18.28], [1.93, 11.6, 20.3], [0.01, 13.51, 21.17], [0.02, 11.58, 22.73], [1.97, 13.5, 22.76], [1.99, 11.57, 24.31], [0.08, 13.38, 25.3], [1.94, 15.47, 6.67], [0.01, 17.39, 7.6], [0.01, 15.46, 9.1], [1.94, 17.4, 9.1], [1.93, 15.46, 10.63], [0.0, 17.4, 11.43], [1.93, 15.46, 13.45], [0.0, 17.4, 14.31], [0.0, 15.46, 15.87], [1.93, 17.4, 15.87], [1.93, 15.46, 17.43], [0.0, 17.4, 18.28], [1.93, 15.46, 20.3], [0.01, 17.39, 21.13], [0.03, 15.4, 22.76], [1.97, 17.37, 22.64], [1.96, 15.47, 24.27], [0.08, 17.5, 25.06], [2.71, 15.69, 44.67], [0.77, 14.58, 43.6], [0.77, 16.76, 43.03], [0.77, 14.57, 41.35], [2.7, 13.51, 40.79], [2.7, 15.65, 39.73], [2.7, 13.48, 38.38], [2.7, 15.63, 37.33], [0.77, 14.58, 36.77], [2.7, 15.63, 35.06], [0.77, 14.57, 34.5], [0.77, 16.72, 33.45], [0.75, 14.43, 32.1], [2.65, 13.41, 31.01], [2.69, 15.58, 30.62], [2.61, 13.49, 28.68], [2.7, 15.72, 28.36], [1.79, 15.35, 26.45], [0.77, 12.47, 44.67], [2.7, 11.36, 43.6], [2.7, 13.54, 43.03], [2.7, 11.34, 41.35], [0.77, 10.29, 40.79], [0.77, 12.43, 39.73], [0.77, 10.26, 38.38], [0.77, 12.41, 37.33], [2.7, 11.36, 36.77], [0.77, 12.4, 35.06], [2.7, 11.35, 34.5], [2.7, 13.5, 33.45], [2.67, 11.28, 32.04], [0.74, 10.2, 30.97], [0.71, 12.35, 30.37], [0.71, 10.16, 28.64], [0.66, 12.36, 28.11], [2.42, 11.37, 27.03], [2.71, 9.25, 44.67], [0.77, 8.14, 43.6], [0.77, 10.32, 43.03], [0.77, 8.12, 41.35], [2.7, 7.07, 40.79], [2.7, 9.21, 39.73], [2.7, 7.04, 38.38], [2.7, 9.19, 37.33], [0.77, 8.13, 36.77], [2.7, 9.18, 35.06], [0.77, 8.13, 34.5], [0.77, 10.28, 33.45], [0.77, 8.13, 32.06], [2.82, 7.01, 30.96], [2.67, 9.17, 30.35], [2.93, 6.94, 28.63], [2.67, 9.18, 28.06], [1.57, 7.79, 26.68], [0.77, 6.03, 44.67], [2.7, 4.92, 43.6], [2.7, 7.09, 43.03], [2.7, 4.9, 41.35], [0.77, 3.85, 40.79], [0.77, 5.98, 39.73], [0.77, 3.81, 38.38], [0.77, 5.97, 37.33], [2.7, 4.91, 36.77], [0.77, 5.96, 35.06], [2.7, 4.91, 34.5], [2.7, 7.06, 33.45], [2.76, 4.92, 32.07], [0.77, 3.83, 31.02], [0.91, 6.01, 30.42], [0.69, 3.86, 28.8], [0.97, 5.89, 28.08], [2.08, 4.14, 26.67], [2.71, 2.8, 44.67], [0.77, 1.7, 43.6], [0.77, 3.87, 43.03], [0.77, 1.68, 41.35], [2.7, 0.63, 40.79], [2.7, 2.76, 39.73], [2.7, 0.59, 38.38], [2.7, 2.74, 37.33], [0.77, 1.69, 36.77], [2.7, 2.74, 35.06], [0.77, 1.69, 34.5], [0.77, 3.84, 33.45], [0.76, 1.67, 32.11], [2.7, 0.58, 31.12], [2.68, 2.76, 30.52], [2.72, 0.53, 28.96], [2.73, 2.62, 28.27], [0.84, 1.54, 27.57], [0.77, 18.91, 44.67], [2.7, 17.81, 43.6], [2.7, 0.65, 43.03], [2.7, 17.79, 41.35], [0.77, 16.74, 40.79], [0.77, 18.87, 39.73], [0.77, 16.7, 38.38], [0.77, 18.85, 37.33], [2.7, 17.8, 36.77], [0.77, 18.85, 35.06], [2.7, 17.79, 34.5], [2.7, 0.61, 33.45], [2.7, 17.74, 32.16], [0.76, 16.64, 31.16], [0.77, 18.79, 30.6], [0.76, 16.56, 28.92], [0.75, 18.79, 28.39], [2.63, 17.82, 27.53]], "largest_force_eV_per_A": 0.072}, "notes_on_the_results": {"warnings": ["The joined cell has rearranged, moving an atom of F in YOF by 1.5 Å, and another search could end elsewhere.", "The crystals have begun to react or mix, and the values include that. These atoms have lost at least half of their shortest bonds to their own crystal, and are bonded to the other: 1 F of YOF (from Y to Sm)."]}, "run_times": ["structure search with the learned potential PET-MAD and D3 (198 atoms): 474 s on 16 vCPUs (AMD EPYC).", "r²SCAN+rVV10 potentials and edges of a bulk crystal in our DFT code, 2 runs (6 atoms): 4 to 11 s each on 16 vCPUs (AMD EPYC).", "HSE06 band edges of a bulk crystal in our DFT code (6 atoms): 72 s on 16 vCPUs (Intel Xeon).", "HSE06 band edges of a bulk crystal in our DFT code (6 atoms): 9 s on 16 vCPUs (AMD EPYC).", "r²SCAN+rVV10 relaxation of a slab in our DFT code, 3 runs (90 to 198 atoms): 176 to 975 s each on 16 vCPUs (AMD EPYC, Intel Xeon).", "r²SCAN+rVV10 single point of a slab in our DFT code, 3 runs (90 to 198 atoms): 52 to 250 s each on 16 vCPUs (AMD EPYC)."]}